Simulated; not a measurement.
{"series": "C at the Σ17 (530)[001] symmetric tilt boundary of bcc metals", "what_changes": "the host", "about": "These values are gathered from the members' own records, and the series may have further members that aren't given here. A pair of members is compared in the methods that have both. The methods disagree on it if two put it in opposite orders, each by more than any stated margin, and it's otherwise too close to tell if one is within that margin. Signs are counted likewise. A percentage is null where the mean size is within the margin. Agreement between methods doesn't show that they're right.", "quantities": [{"quantity": "segregation energy, in eV: the guest's lowest form at the boundary less its lowest in the bulk, so negative where it's bound", "methods_and_checks": ["r²SCAN relaxations, from a learned potential's search, with the other methods as single points on those structures, scaled to their own lattices. They're at 0 K, with one guest in a small periodic cell. In our tests on 14 cases in metals, twice the area moved the lowest segregation energy by 0.04 eV on average (6% of the mean size, and at most 0.20 eV), and the change in the work of separation by 0.05 eV on average (5% of the mean size, and at most 0.39 eV). Harder searches on other potentials found a form over 0.05 eV lower, in the bulk or at the boundary, in none of 40 random cases, and on the faces in 1 of 40. This sort missed its lab check, of segregation energies in metals. Differences between guests' enthalpies in one metal were off by 0.43 eV, or 139% of their measured size. The median of three of our higher-energy boundaries stood for a polycrystal. Ours is the lowest site's energy at 0 K, while a measurement is made hot, and averages over many sites."], "members": [{"member": "Mo", "r²SCAN": -2.28, "PBEsol": -2.22, "RPBE": -2.02}, {"member": "W", "r²SCAN": -2.83, "PBEsol": -2.73, "RPBE": -2.51}], "agreement": {"margin": 0.05, "all methods": {"on_each_member's_sign": {"agree": 2, "disagree": 0}, "on_each_pair's_order": {"agree": 1, "disagree": 0}}, "PBEsol against r²SCAN": {"on_each_member's_sign": {"agree": 2, "disagree": 0}, "on_each_pair's_order": {"agree": 1, "disagree": 0}, "mean_difference": 0.08, "mean_absolute_difference_as_percent_of_the_mean_size": 3.1, "mean_absolute_difference_in_changes_between_members_as_percent_of_their_mean_size": 7.3}, "RPBE against r²SCAN": {"on_each_member's_sign": {"agree": 2, "disagree": 0}, "on_each_pair's_order": {"agree": 1, "disagree": 0}, "mean_difference": 0.29, "mean_absolute_difference_as_percent_of_the_mean_size": 11.4, "mean_absolute_difference_in_changes_between_members_as_percent_of_their_mean_size": 10.9}}}, {"quantity": "change in the ideal work of separation, in eV for each guest, when the boundary is parted into two free faces, with the guest in its lowest form on or just under either face", "methods_and_checks": ["r²SCAN relaxations, from a learned potential's search, with the other methods as single points on those structures, scaled to their own lattices. They're at 0 K, with one guest in a small periodic cell. In our tests on 14 cases in metals, twice the area moved the lowest segregation energy by 0.04 eV on average (6% of the mean size, and at most 0.20 eV), and the change in the work of separation by 0.05 eV on average (5% of the mean size, and at most 0.39 eV). Harder searches on other potentials found a form over 0.05 eV lower, in the bulk or at the boundary, in none of 40 random cases, and on the faces in 1 of 40. This sort passed its lab check, of the sign of a guest's effect on cohesion in metals. Most of those measurements are loose, and the size of the change is unchecked."], "members": [{"member": "Mo", "r²SCAN": -0.31, "PBEsol": -0.26, "RPBE": -0.33}, {"member": "W", "r²SCAN": -0.66, "PBEsol": -0.57, "RPBE": -0.66}], "agreement": {"margin": 0.05, "all methods": {"on_each_member's_sign": {"agree": 2, "disagree": 0}, "on_each_pair's_order": {"agree": 1, "disagree": 0}}, "PBEsol against r²SCAN": {"on_each_member's_sign": {"agree": 2, "disagree": 0}, "on_each_pair's_order": {"agree": 1, "disagree": 0}, "mean_difference": 0.07, "mean_absolute_difference_as_percent_of_the_mean_size": 14.4, "mean_absolute_difference_in_changes_between_members_as_percent_of_their_mean_size": 11.4}, "RPBE against r²SCAN": {"on_each_member's_sign": {"agree": 2, "disagree": 0}, "on_each_pair's_order": {"agree": 1, "disagree": 0}, "mean_difference": -0.01, "mean_absolute_difference_as_percent_of_the_mean_size": 2.1, "mean_absolute_difference_in_changes_between_members_as_percent_of_their_mean_size": 5.7}}}]}